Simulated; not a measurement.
{"material": "amorphous Al₅₉Si₂₃Y₁₈ oxide", "family": "silicate, aluminate and oxynitride glasses", "design": {"Al": 59, "Mg": 0, "Sr": 0, "La": 0, "Y": 18, "Sc": 0, "Ta": 0, "Ti": 0, "nitrogen": 0}, "nominal_atomic_percent": {"Al": 22.56, "Si": 8.79, "Y": 6.88, "O": 61.76}, "method": "One small cell of this glass, which a learned potential quenched from the melt. r²SCAN in the DFT code relaxed the atoms without spin, in a cell whose volume the potential had set, and HSE06 was run on the result. A gap lies between a cell's highest filled and lowest empty levels at Γ, so tail and defect states count. The formation energy is from the elements' crystals and O₂ and N₂ molecules, with no correction. The quench is many orders of magnitude faster than any real melt's, and the glass has no hydrogen or pores, so a deposited film may be denser or lighter. This composition may crystallise or unmix when it is really melted.", "check_against_measurements": "None of these values has been checked against measurements.", "atoms_in_the_cell": {"Al": 18, "O": 50, "Si": 7, "Y": 6}, "shows_crystalline_order": false, "formation_energy_ev_per_atom": -3.219, "r2scan_gap_ev": 4.604, "hse06_gap_ev": 5.66, "relaxation": {"converged": true, "steps": 8, "energy_change_ev": -0.09, "largest_force_left_ev_per_angstrom": 0.018}, "structure_from_the_learned_potential": {"cubic_cell_side_angstrom": 10.093, "positions_angstrom": {"Al": [[1.577, 6.158, 2.884], [8.299, 8.657, 0.019], [9.324, 2.893, 8.683], [0.114, 6.042, 5.666], [3.69, 8.266, 4.275], [5.945, 8.36, 1.805], [5.3, 6.17, 9.484], [1.017, 1.469, 6.451], [3.28, 8.139, 0.202], [4.634, 3.061, 8.888], [0.411, 6.731, 10.092], [2.619, 0.377, 2.544], [5.416, 4.433, 5.91], [2.574, 5.109, 9.872], [7.187, 3.671, 3.365], [9.018, 7.296, 2.914], [8.212, 5.849, 8.325], [7.098, 3.703, 0.394]], "O": [[3.677, 9.178, 8.827], [2.977, 9.098, 1.588], [5.012, 7.547, 0.525], [2.742, 5.742, 1.474], [8.15, 1.736, 7.891], [3.979, 4.015, 4.913], [3.632, 6.206, 8.849], [9.729, 2.258, 0.245], [0.258, 6.881, 1.738], [5.677, 4.707, 0.284], [5.855, 5.073, 3.167], [3.41, 3.571, 10.07], [5.784, 0.963, 4.303], [1.784, 0.804, 9.695], [8.959, 7.167, 9.334], [0.853, 5.091, 9.662], [8.005, 9.049, 5.939], [2.089, 0.145, 7.112], [3.853, 1.697, 2.514], [7.674, 7.995, 1.552], [0.461, 2.609, 7.559], [8.096, 4.136, 1.803], [8.629, 2.57, 3.793], [5.281, 7.741, 3.418], [9.552, 8.733, 3.777], [5.115, 4.005, 7.536], [6.577, 6.609, 8.36], [8.196, 4.229, 9.126], [0.444, 7.857, 6.104], [2.121, 2.385, 5.409], [0.004, 5.938, 3.899], [9.615, 9.708, 0.376], [7.67, 6.745, 3.883], [5.836, 10.081, 1.815], [6.014, 0.625, 7.086], [8.955, 5.696, 6.796], [1.902, 4.173, 3.398], [3.801, 1.672, 8.123], [1.648, 5.109, 5.947], [5.717, 6.202, 5.586], [4.189, 8.538, 6.023], [9.936, 0.482, 5.625], [2.612, 6.979, 4.016], [6.125, 2.654, 2.25], [1.7, 7.738, 9.454], [6.687, 3.48, 5.138], [1.074, 1.185, 2.063], [7.145, 9.575, 9.081], [6.189, 2.168, 9.511], [3.031, 9.905, 4.161]], "Si": [[6.145, 6.417, 4.024], [0.478, 0.864, 0.547], [2.846, 0.465, 8.559], [9.542, 8.984, 5.352], [6.833, 0.986, 8.487], [2.354, 3.979, 5.013], [5.441, 1.23, 2.723]], "Y": [[10.028, 3.28, 2.379], [7.748, 1.48, 5.538], [2.465, 7.728, 7.322], [4.075, 0.985, 5.777], [6.257, 8.272, 6.908], [4.113, 4.027, 2.165]]}}, "structure_relaxed_by_dft": {"cubic_cell_side_angstrom": 10.093, "positions_angstrom": {"Al": [[1.581, 6.154, 2.869], [8.31, 8.676, 0.016], [9.342, 2.919, 8.679], [0.106, 5.997, 5.652], [3.697, 8.24, 4.264], [5.953, 8.361, 1.799], [5.3, 6.172, 9.477], [0.99, 1.453, 6.46], [3.29, 8.181, 0.197], [4.66, 3.077, 8.895], [0.434, 6.768, 10.065], [2.6, 0.365, 2.552], [5.429, 4.441, 5.934], [2.566, 5.098, 9.824], [7.164, 3.683, 3.38], [9.03, 7.257, 2.904], [8.232, 5.869, 8.32], [7.111, 3.738, 0.407]], "O": [[3.701, 9.216, 8.825], [2.972, 9.075, 1.62], [4.999, 7.548, 0.529], [2.705, 5.701, 1.442], [8.162, 1.743, 7.898], [3.982, 3.951, 4.99], [3.635, 6.211, 8.83], [9.75, 2.286, 0.249], [0.268, 6.875, 1.714], [5.673, 4.712, 0.284], [5.815, 5.068, 3.173], [3.411, 3.571, 10.057], [5.759, 0.963, 4.314], [1.817, 0.835, 9.718], [8.982, 7.204, 9.31], [0.871, 5.169, 9.511], [7.989, 8.999, 5.929], [2.082, 0.151, 7.135], [3.833, 1.688, 2.521], [7.678, 8.004, 1.538], [0.486, 2.624, 7.564], [8.097, 4.14, 1.827], [8.617, 2.58, 3.821], [5.303, 7.752, 3.42], [9.556, 8.693, 3.78], [5.174, 4.048, 7.579], [6.589, 6.629, 8.366], [8.202, 4.243, 9.133], [0.447, 7.825, 6.099], [2.09, 2.338, 5.384], [0.015, 5.9, 3.88], [9.642, 9.723, 0.351], [7.682, 6.685, 3.868], [5.809, 10.08, 1.831], [6.021, 0.635, 7.097], [8.941, 5.676, 6.781], [1.928, 4.14, 3.403], [3.802, 1.705, 8.103], [1.616, 5.051, 5.943], [5.709, 6.21, 5.577], [4.182, 8.54, 6.023], [9.91, 0.454, 5.64], [2.63, 6.954, 3.997], [6.111, 2.651, 2.282], [1.716, 7.8, 9.452], [6.702, 3.5, 5.152], [1.061, 1.181, 2.069], [7.143, 9.593, 9.092], [6.197, 2.172, 9.516], [3.026, 9.879, 4.166]], "Si": [[6.145, 6.415, 4.016], [0.485, 0.888, 0.546], [2.855, 0.495, 8.563], [9.533, 8.955, 5.352], [6.843, 1.001, 8.492], [2.358, 3.941, 5.019], [5.419, 1.234, 2.73]], "Y": [[10.021, 3.269, 2.441], [7.719, 1.483, 5.537], [2.427, 7.748, 7.333], [4.052, 0.961, 5.766], [6.248, 8.296, 6.938], [4.074, 4.029, 2.153]]}}, "run_times": ["a learned potential's quench at 7 K/ps in LAMMPS, 4 melts to a run, 4 runs (400 atoms): 2,677 to 2,931 s each on 4 vCPUs (Intel Xeon).", "a learned potential's quench of 6 small cells in LAMMPS (81 atoms): 241 s on 4 vCPUs (AMD EPYC).", "r²SCAN relaxation, 6 runs (81 atoms): 24 to 74 s each on 16 vCPUs (AMD EPYC, Intel Xeon).", "r²SCAN single point, 6 runs (81 atoms): 6 to 12 s each on 16 vCPUs (AMD EPYC, Intel Xeon).", "HSE06 single point, 6 runs (81 atoms): 11 to 31 s each on 16 vCPUs (AMD EPYC, Intel Xeon)."]}